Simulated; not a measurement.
{"formula": "Y4AlAt5", "space_group": "C2/m", "property": "orbital make-up of the electronic states", "method": {"name": "r²SCAN+rVV10, with Löwdin's projections of the states", "program": "our DFT code", "known_error": "In our tests on 61 crystals, our DFT code and VASP agreed within 0.05 eV on a centre and 1 point on a share nine times in ten, but another choice of orbitals often changes a share by 10 to 60% of itself, and typically moves a centre by 0.1 eV, or by 0.3 for an early metal's d and 0.7 for a metal's p."}, "notes": ["Our DFT code projects the states on free atoms' orbitals, made orthogonal by Löwdin's method, and our own script averages over energy, so counts and shares are approximate.", "A shell's centre is the mean energy of the middle 80% of its filled states, over all its element's atoms, and its marks are the means around their 10% and 90% points. Its count includes its share of the bonds, so a formally empty shell has one too.", "Energies are from the Fermi level, and states are counted down to −17 eV. A shell may have gaps between its marks, so its centre is a mean and needn't be a level. Weight in a distant band can pull a mark far out, and the centre too.", "Densities of states are of both spins, and are converged to about 5%, except beside narrow peaks and in dips. Those at the Fermi level are averaged over about 0.1 eV, so beside a steep edge they take in its tail.", "The rest of the states lies in shells that aren't named, such as most elements' outer s, or in no orbital, as between the atoms. Most metals' empty p shells aren't projected on, so their neighbours' counts and shares take in part of that weight.", "The d shell of Y is wide enough to take in part of the neighbours' states, so its weight in the filled states and at the Fermi level can be too high.", "These states are calculated without spin–orbit coupling, which would split At 6p.", "The remaining notes are on the crystal's structure and ground state.", "Nearly all the compounds of At from which the hull is built are copies of like elements' compounds, so a missing competing phase is likelier than usual.", "Spin–orbit coupling, left out unless a result names it, is strong in At. In our r²SCAN tests it raised four astatides' formation energies by 0.2 eV per At atom, lowered KAtF₄'s by as much, and narrowed the astatides' gaps by up to 0.9 eV."], "structure": {"cell": {"a": 19.488, "b": 4.276, "c": 8.928, "beta": 102.93}, "sites": [["Y", "4i", 0.1466, 0, 0.0746], ["Y", "4i", 0.4988, 0, 0.7859], ["Al", "2a", 0, 0, 0], ["At", "2c", 0, 0, 0.5], ["At", "4i", 0.3298, 0, 0.6538], ["At", "4i", 0.3268, 0, 0.1776]], "relaxed_in": "r²SCAN+rVV10", "starting_structure": "a guess, made by putting other elements into another crystal's structure, with its cell estimated from like compounds, by learned potentials and a fit to DFT's volumes"}, "values": {"filled_shells": {"Y 4d": {"electrons_per_atom": 2.1, "centre_eV": -2.43, "lower_mark_eV": -6.8, "upper_mark_eV": -0.2}, "Al 3p": {"electrons_per_atom": 2.6, "centre_eV": -1.33, "lower_mark_eV": -3.2, "upper_mark_eV": -0.8}, "At 6p": {"electrons_per_atom": 5.2, "centre_eV": -4.44, "lower_mark_eV": -5.7, "upper_mark_eV": -3.4}}, "states_at_the_fermi_level_per_eV_per_atom": 0.41, "mean_states_per_eV_per_atom_in_ranges_from_the_fermi_level": {"−1.5 to 0 eV": 0.45, "−0.3 to 0 eV": 0.44, "0 to 0.3 eV": 0.43, "0 to 1.5 eV": 0.5}, "shares_at_the_fermi_level_percent": {"Y 4d": 87, "At 6p": 5, "Al 3p": 4, "the rest": 4}, "states_at_the_fermi_level_per_eV_per_atom_of_its_element": {"Y 4d": 0.88, "Al 3p": 0.15, "At 6p": 0.041}}, "ground_state": {"method": "r²SCAN+rVV10", "program": "our DFT code", "energy_above_hull_meV_per_atom": 15, "magnetic_order": "none"}, "notes_on_the_results": {"notes": ["Within 1.5 eV of the Fermi level the density of states, per eV and atom and averaged over about 0.1 eV, is highest (1.57) at the upper end of that range. Within 1.5 eV of the Fermi level it is lowest (0.13) at −0.75 eV."]}, "run_times": {"this_property": ["Our DFT code, r²SCAN+rVV10 single point with density of states (10 atoms, 324 k-points, 2,048-point k-mesh for the density of states): 2.0 min on 16 vCPUs (Intel Xeon)."]}}